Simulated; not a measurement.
{"material": "P6₃/mmc Ti(10-11) on Pm-3m LaAlO₃(110)", "family": "metals on semiconductors and insulators", "design": {"substrate": "LaAlO3 Pm-3m", "film": "Ti", "fit": 1}, "method": "One abrupt interface between two stoichiometric slabs in vacuum, at 0 K, with the film strained to the substrate. Indices are on the axes of each space group's standard setting. Each crystal was relaxed beforehand in r²SCAN+rVV10 in VASP. The learned potential PET-MAD ranked its faces and endings, and with D3 chose the arrangement, and but for magnetic metals and some other magnets set the film's thinning and inner displacements and each slab's far face, which DFT holds as they are. r²SCAN+rVV10 in our DFT code (PAW, 480 eV, dipole correction) relaxed up to 6 Å on each side of the interface, and the same atoms of each slab alone, for up to three pairs of endings. The values are those of the pair with the highest work of separation less the cost of its two cuts, which is the potential's less what the bare slabs gain in DFT. Band edges are those of the unstrained bulk crystals in HSE06, plus any spin–orbit shift from r²SCAN in VASP, lined up by the atoms' potentials in each slab's middle, and followed to the interface along any field there.", "check_against_measurements": {"summary": "The barriers were compared with published measurements on 249 pairs, whatever face was measured and with a pair's two barriers related by its measured gap, and were 0.45 eV off for electrons and 0.53 for holes (root mean square), with the largest misses on wide gaps. Their differences between two substrates under one metal beat predicting none, though for electrons only narrowly without the gaps of over 5 eV, but those between two metals on one substrate didn't: they were 0.44 eV off against 0.38, though 70% of those measured at 0.2 eV or more had the right sign. The works were compared with those of 62 pairs, mostly from liquid drops on ceramics or glass and then raised by 28% (the median by which the solid metals' calculated surface energies exceed their liquids' measured surface tensions), and were 0.76 J/m² too high on average, most of all on nitrides, SiC and diamond, and their differences were worse than predicting none (1.04 against 0.54 J/m²). The dipole is unchecked. Where two metals' barriers were calculated to differ by 0.65 eV or more, the measured difference was typically a third of that, so a ranking of metals is the calculation's, and may not hold in real contacts. The 25 electron barriers that were calculated at 0.6 eV or less, with 1.5 eV or more for holes, were 0.5 eV too low on average. About a fifth of the library was added after this comparison: most of its magnets, ordered alloys and semimetals, every crystal of over 24 atoms, and those with Pr, Nd or a noble gas. Eleven electron barriers with those metals, seven of them Cr's, were then 0.77 eV off, or 0.43 without Cr on BN, which was 2.2 eV too low. Three more were stopped unfinished.", "properties": {"electron barrier": {"bar": "missed, with an error in a change of substrate of 0.63 eV, against a bar of 0.40 and 1.31 for predicting no change", "least_change_taken_as_resolved": "0.65 eV"}, "hole barrier": {"bar": "missed, with an error in a change of substrate of 0.80 eV, against a bar of 0.40 and 1.71 for predicting no change", "least_change_taken_as_resolved": "0.8 eV"}}, "failed": {"a barrier's change between two metals on one substrate": "an error of 0.44 eV, against a bar of 0.40 and 0.38 for predicting no change", "work of separation": "an error in a change of 1.04 J/m², against a bar of 0.45 and 0.54 for predicting no change"}}, "known_limit": "Against measurements of liquid metals on crystals with a gap, this method's works of separation did worse than predicting no change. They are those of ideal, clean faces, and can be many times the measured ones, above all on diamond, SiC and nitrides.", "warnings": ["Nothing tests how far the two crystals would react in time, or whether this interface could be grown. Other faces, endings or oxygen contents can give very different values."], "caution": "Some of these results are doubtful; see the notes after them.", "substrate": {"formula": "LaAlO3", "space_group": "Pm-3m", "lattice_lengths_A": [3.775, 3.775, 3.775], "face": "(110)", "cells_in_the_ending": 1, "outer_planes_before_relaxing": "O, LaAlO at 1.3 Å, O₂ at 2.7 Å (the cut goes through a plane of O₂, and leaves it partly filled, with O)", "on_the_relaxed_bare_face": "each element's outermost atom lies at a depth of 0.0 Å for O, 1.0 Å for Al and 1.0 Å for La", "hse06_gap_eV": 4.87, "r2scan_rvv10_gap_without_spin_orbit_coupling_eV": 4.0, "spin_orbit_coupling_included": true, "bare_ionisation_energy_eV": 7.59, "bare_electron_affinity_eV": 2.72}, "film": {"formula": "Ti", "space_group": "P6_3/mmc", "lattice_lengths_A": [2.93, 2.93, 4.638], "face": "(10-11)", "cells_in_the_ending": 1, "outer_planes_before_relaxing": "Ti, Ti at 0.4 Å, Ti at 2.2 Å, Ti at 2.6 Å", "note": "The lattice lengths are the unstrained crystal's, and the bare levels the strained film's.", "bare_work_function_eV": 3.85}, "fit": "5 cells of Ti(10-11) on 4 of LaAlO₃(110), with [1-543] along [1-12], in 80.6 Å² and 200 atoms; the film is strained by +3.1% and +1.0% in the plane and −2.3% along its normal", "values": {"electron_barrier_eV": 0.49, "hole_barrier_eV": 4.38, "work_of_separation_J_per_m2": 2.61, "shortest_distance_across_A": 2.01, "interface_dipole_eV": 0.64}, "standard_errors": {}, "definitions": {"electron_barrier_eV": "The substrate's conduction edge less the Fermi level.", "hole_barrier_eV": "The Fermi level less the substrate's valence edge.", "work_of_separation_J_per_m2": "The energy to part the interface into two relaxed slabs, with the film still strained.", "shortest_distance_across_A": "The shortest distance between an atom of the substrate and one of the film.", "interface_dipole_eV": "How far joining raises the film's levels against the substrate's, from where a common vacuum level puts them."}, "search": ["the learned potential PET-MAD, with D3's dispersion, relaxed 32 placings, and has a work of separation of 2.89 J/m² for this one", "LaAlO₃ ends, before relaxing and in one cell of its face, in O, LaAlO at 1.3 Å, O₂ at 2.7 Å (the cut goes through a plane of O₂, and leaves it partly filled, with O)", "Ti ends, before relaxing and in one cell of its face, in Ti, Ti at 0.4 Å, Ti at 2.2 Å, Ti at 2.6 Å"], "other_endings": [], "bonding": "shortest distance across 2.01 Å (Ti–O, the film's atom first); contacts within 1.17 times their covalent radii and 0.7 Å of both atoms' shortest: Ti–O 13.6 per nm² at 2.01–2.55 Å, Ti–Al 5.0 per nm² at 2.76–2.79 Å, Ti–La 1.2 per nm² at 3.21 Å", "structure": {"cell_A": [[7.55, 5.338, 0.0], [-7.55, 5.338, 0.0], [0.0, 0.0, 44.8]], "symbols": "O La Al O O O La Al O O O La Al O O O La Al O O O La Al O O O La Al O O O La Al O O O La Al O O O La Al O O O La Al O O O La Al O O O La Al O O O La Al O O O La Al O O O La Al O O O La Al O O O La Al O O O La Al O O O La Al O O O La Al O O O La Al O O O La Al O O O La Al O O O La Al O O O La Al O O O La Al O O O La Al O O O La Al O O Ti Ti Ti Ti Ti Ti Ti Ti Ti Ti Ti Ti Ti Ti Ti Ti Ti Ti Ti Ti Ti Ti Ti Ti Ti Ti Ti Ti Ti Ti Ti Ti Ti Ti Ti Ti Ti Ti Ti Ti Ti Ti Ti Ti Ti Ti Ti Ti Ti Ti Ti Ti Ti Ti Ti Ti Ti Ti Ti Ti", "substrate_atoms": 140, "positions_from_the_learned_potential_A": [[5.66, 4.32, 7.07], [3.78, 5.28, 8.04], [-1.89, 8.16, 8.15], [-3.77, 7.87, 7.97], [-1.89, 6.62, 9.28], [-1.89, 9.23, 9.6], [-3.78, 7.99, 10.78], [5.66, 5.34, 10.76], [3.78, 5.36, 10.76], [5.66, 4.06, 12.17], [-1.89, 6.72, 12.05], [-3.77, 5.34, 13.43], [-1.89, 8.01, 13.43], [-3.77, 8.01, 13.43], [-1.89, 6.67, 14.77], [5.66, 4.0, 14.77], [-3.77, 8.01, 16.1], [-1.89, 5.34, 16.1], [-3.77, 5.34, 16.1], [-1.89, 9.34, 17.44], [-1.89, 6.67, 17.44], [-3.77, 5.34, 18.77], [-1.89, 8.01, 18.77], [-3.77, 8.01, 18.77], [-1.88, 6.69, 20.14], [-1.88, 9.32, 20.18], [3.76, 2.68, 21.4], [-1.89, 5.33, 21.41], [-3.77, 5.34, 21.43], [5.66, 4.03, 22.91], [-1.89, 6.66, 22.84], [-3.74, 5.26, 24.04], [-1.88, 7.97, 24.12], [3.79, 2.72, 24.3], [5.69, 6.28, 25.72], [1.89, 4.32, 7.07], [0.0, 5.28, 8.04], [1.89, 2.82, 8.15], [0.0, 2.53, 7.97], [-5.66, 6.62, 9.28], [1.89, 3.9, 9.6], [-0.0, 2.65, 10.78], [1.89, 5.34, 10.76], [0.0, 5.36, 10.76], [1.89, 4.06, 12.17], [1.89, 1.38, 12.05], [0.0, 0.0, 13.43], [1.89, 2.67, 13.43], [0.0, 2.67, 13.43], [1.89, 1.33, 14.77], [1.89, 4.0, 14.77], [-0.0, 2.67, 16.1], [-5.66, 5.34, 16.1], [0.0, 0.0, 16.1], [1.89, 4.0, 17.44], [1.89, 1.33, 17.44], [0.0, 0.0, 18.77], [1.89, 2.67, 18.77], [-0.0, 2.67, 18.77], [1.89, 1.37, 20.17], [1.89, 4.01, 20.11], [0.01, 2.66, 21.39], [-5.66, 5.33, 21.46], [0.01, 0.0, 21.49], [1.91, 3.93, 22.74], [-5.59, 6.61, 22.9], [0.04, 0.03, 24.14], [1.9, 2.67, 24.14], [-0.01, 2.56, 24.09], [1.64, 4.14, 25.36], [-5.66, 4.32, 7.07], [0.0, 10.61, 8.04], [1.89, 8.16, 8.15], [0.0, 7.87, 7.97], [1.89, 6.62, 9.28], [1.89, 9.23, 9.6], [-0.0, 7.99, 10.78], [-5.66, 5.34, 10.76], [0.0, 0.02, 10.76], [-5.66, 4.06, 12.17], [1.89, 6.72, 12.05], [0.0, 5.34, 13.43], [1.89, 8.01, 13.43], [-0.0, 8.01, 13.43], [1.89, 6.67, 14.77], [-5.66, 4.0, 14.77], [0.0, 8.01, 16.1], [1.89, 5.34, 16.1], [0.0, 5.34, 16.1], [1.89, 9.34, 17.44], [1.89, 6.67, 17.44], [0.0, 5.34, 18.77], [1.89, 8.01, 18.77], [0.0, 8.01, 18.77], [1.89, 6.71, 20.17], [-5.67, 4.01, 20.11], [0.01, 8.02, 21.39], [1.89, 5.32, 21.45], [-0.0, 5.34, 21.44], [1.89, 9.27, 22.74], [1.84, 6.61, 22.9], [-0.02, 5.26, 24.04], [1.88, 8.01, 24.14], [-0.01, 8.06, 24.28], [-5.43, 4.15, 25.35], [-1.89, 4.32, 7.07], [-3.77, 5.28, 8.04], [-1.89, 2.82, 8.15], [3.78, 7.87, 7.97], [5.66, 6.62, 9.28], [-1.89, 3.9, 9.6], [3.77, 7.99, 10.78], [-1.89, 5.34, 10.76], [-3.77, 5.36, 10.76], [-1.89, 4.06, 12.17], [-1.89, 1.38, 12.05], [3.77, 5.34, 13.43], [-1.89, 2.67, 13.43], [3.77, 8.01, 13.43], [5.66, 6.67, 14.77], [-1.89, 4.0, 14.77], [3.77, 8.01, 16.1], [5.66, 5.34, 16.1], [3.77, 5.34, 16.1], [-1.89, 4.0, 17.44], [5.66, 6.67, 17.44], [3.77, 5.34, 18.77], [-1.89, 2.67, 18.77], [3.77, 8.01, 18.77], [-1.88, 1.33, 20.14], [-1.88, 4.0, 20.11], [3.76, 8.0, 21.39], [5.66, 5.34, 21.48], [3.77, 5.34, 21.46], [-1.9, 3.97, 22.72], [5.64, 6.65, 22.83], [3.73, 5.37, 24.14], [-1.89, 2.68, 24.02], [3.79, 7.9, 24.18], [-1.86, 4.06, 25.34], [-1.82, 6.24, 37.73], [-0.32, 8.65, 37.29], [5.74, 5.11, 35.74], [-1.84, 7.5, 35.26], [-0.32, 9.18, 33.53], [-0.33, 6.27, 33.11], [-1.83, 7.95, 31.36], [-0.35, 10.37, 30.93], [-0.29, 6.69, 29.08], [-1.86, 9.01, 28.75], [7.05, 5.51, 27.26], [-0.31, 7.92, 26.41], [1.2, 6.24, 37.73], [2.7, 8.65, 37.29], [-6.34, 5.11, 35.74], [1.18, 7.5, 35.26], [-4.85, 3.84, 33.53], [2.69, 6.27, 33.11], [1.19, 7.95, 31.36], [-4.86, 5.05, 30.97], [2.7, 6.71, 29.19], [1.17, 9.1, 28.78], [-5.26, 5.51, 26.9], [2.82, 8.03, 26.65], [4.22, 6.24, 37.73], [-1.83, 3.31, 37.29], [-3.32, 5.11, 35.74], [4.2, 7.5, 35.26], [-1.83, 3.84, 33.53], [5.71, 6.27, 33.11], [-3.34, 2.61, 31.36], [-1.85, 5.06, 30.9], [-1.84, 1.46, 29.29], [-3.43, 3.88, 28.74], [-1.86, 5.51, 26.9], [-1.86, 2.7, 26.78], [-4.84, 6.24, 37.73], [4.21, 3.31, 37.29], [2.72, 5.11, 35.74], [2.69, 2.16, 35.26], [4.21, 3.84, 33.53], [-3.35, 6.27, 33.11], [2.7, 2.61, 31.36], [4.2, 5.03, 30.93], [-3.42, 6.68, 29.08], [2.66, 3.78, 28.79], [4.34, 5.5, 27.25], [-3.43, 7.92, 26.42], [-0.31, 0.9, 37.73], [1.19, 3.31, 37.29], [-0.3, 5.11, 35.74], [-0.33, 2.16, 35.26], [1.19, 3.84, 33.53], [1.18, 0.93, 33.11], [-0.32, 2.61, 31.36], [1.16, 5.06, 30.96], [1.16, 1.36, 29.21], [-0.3, 3.89, 28.76], [1.53, 5.52, 26.9], [1.03, 2.71, 26.7]], "relaxed_positions_A": [[5.66, 4.32, 7.07], [3.78, 5.28, 8.04], [-1.89, 8.16, 8.15], [-3.77, 7.87, 7.97], [-1.89, 6.62, 9.28], [-1.89, 9.23, 9.6], [-3.78, 7.99, 10.78], [5.66, 5.34, 10.76], [3.78, 5.36, 10.76], [5.66, 4.06, 12.17], [-1.89, 6.72, 12.05], [-3.77, 5.34, 13.43], [-1.89, 8.01, 13.43], [-3.77, 8.01, 13.43], [-1.89, 6.67, 14.77], [5.66, 4.0, 14.77], [-3.77, 8.01, 16.1], [-1.89, 5.34, 16.1], [-3.77, 5.34, 16.1], [-1.89, 9.34, 17.44], [-1.89, 6.67, 17.44], [-3.77, 5.34, 18.77], [-1.89, 8.01, 18.77], [-3.77, 8.01, 18.77], [-1.89, 6.67, 20.11], [-1.89, 9.32, 20.16], [3.77, 2.68, 21.43], [-1.89, 5.33, 21.42], [-3.77, 5.34, 21.42], [5.66, 4.04, 22.89], [-1.89, 6.7, 22.8], [-3.73, 5.28, 24.1], [-1.89, 8.0, 24.12], [3.78, 2.74, 24.27], [5.66, 6.54, 25.47], [1.89, 4.32, 7.07], [0.0, 5.28, 8.04], [1.89, 2.82, 8.15], [0.0, 2.53, 7.97], [-5.66, 6.62, 9.28], [1.89, 3.9, 9.6], [-0.0, 2.65, 10.78], [1.89, 5.34, 10.76], [0.0, 5.36, 10.76], [1.89, 4.06, 12.17], [1.89, 1.38, 12.05], [0.0, 0.0, 13.43], [1.89, 2.67, 13.43], [0.0, 2.67, 13.43], [1.89, 1.33, 14.77], [1.89, 4.0, 14.77], [0.0, 2.67, 16.1], [-5.66, 5.34, 16.1], [0.0, 0.0, 16.1], [1.89, 4.0, 17.44], [1.89, 1.33, 17.44], [0.0, 0.0, 18.77], [1.89, 2.67, 18.77], [0.0, 2.67, 18.77], [1.9, 1.37, 20.15], [1.89, 4.04, 20.07], [-0.01, 2.65, 21.44], [-5.66, 5.33, 21.45], [0.01, 0.01, 21.43], [1.93, 3.93, 22.7], [-5.58, 6.61, 22.88], [0.04, 0.05, 24.18], [1.89, 2.71, 24.09], [0.01, 2.6, 24.02], [1.65, 4.14, 25.34], [-5.66, 4.32, 7.07], [0.0, 10.61, 8.04], [1.89, 8.16, 8.15], [0.0, 7.87, 7.97], [1.89, 6.62, 9.28], [1.89, 9.23, 9.6], [-0.0, 7.99, 10.78], [-5.66, 5.34, 10.76], [0.0, 0.02, 10.76], [-5.66, 4.06, 12.17], [1.89, 6.72, 12.05], [0.0, 5.34, 13.43], [1.89, 8.01, 13.43], [0.0, 8.01, 13.43], [1.89, 6.67, 14.77], [-5.66, 4.0, 14.77], [0.0, 8.01, 16.1], [1.89, 5.34, 16.1], [0.0, 5.34, 16.1], [1.89, 9.34, 17.44], [1.89, 6.67, 17.44], [0.0, 5.34, 18.77], [1.89, 8.01, 18.77], [0.0, 8.01, 18.77], [1.88, 6.71, 20.15], [-5.67, 4.04, 20.07], [0.01, 8.02, 21.43], [1.88, 5.33, 21.45], [-0.01, 5.34, 21.43], [1.85, 9.26, 22.7], [1.82, 6.61, 22.88], [-0.04, 5.28, 24.1], [1.89, 8.05, 24.09], [-0.0, 8.08, 24.27], [-5.43, 4.15, 25.34], [-1.89, 4.32, 7.07], [-3.77, 5.28, 8.04], [-1.89, 2.82, 8.15], [3.78, 7.87, 7.97], [5.66, 6.62, 9.28], [-1.89, 3.9, 9.6], [3.77, 7.99, 10.78], [-1.89, 5.34, 10.76], [-3.77, 5.36, 10.76], [-1.89, 4.06, 12.17], [-1.89, 1.38, 12.05], [3.77, 5.34, 13.43], [-1.89, 2.67, 13.43], [3.77, 8.01, 13.43], [5.66, 6.67, 14.77], [-1.89, 4.0, 14.77], [3.77, 8.01, 16.1], [5.66, 5.34, 16.1], [3.77, 5.34, 16.1], [-1.89, 4.0, 17.44], [5.66, 6.67, 17.44], [3.77, 5.34, 18.77], [-1.89, 2.67, 18.77], [3.77, 8.01, 18.77], [-1.89, 1.32, 20.09], [-1.89, 4.0, 20.1], [3.79, 7.99, 21.44], [5.66, 5.34, 21.47], [3.77, 5.35, 21.43], [-1.89, 3.99, 22.74], [5.66, 6.68, 22.74], [3.74, 5.38, 24.16], [-1.89, 2.63, 24.07], [3.77, 7.95, 24.04], [-1.88, 4.07, 25.35], [-1.84, 6.22, 37.8], [-0.34, 8.63, 37.36], [5.72, 5.09, 35.81], [-1.86, 7.48, 35.33], [-0.34, 9.16, 33.6], [-0.35, 6.25, 33.17], [-1.85, 7.93, 31.43], [-0.36, 10.34, 30.98], [-0.27, 6.68, 29.13], [-1.87, 8.98, 28.85], [7.08, 5.54, 27.34], [-0.31, 7.91, 26.41], [1.18, 6.22, 37.8], [2.68, 8.63, 37.36], [-6.36, 5.09, 35.81], [1.16, 7.48, 35.33], [-4.87, 3.82, 33.6], [2.67, 6.25, 33.17], [1.17, 7.93, 31.43], [-4.87, 5.02, 31.01], [2.72, 6.68, 29.26], [1.21, 9.06, 28.82], [-5.33, 5.48, 26.95], [2.74, 8.02, 26.71], [4.2, 6.22, 37.8], [-1.85, 3.3, 37.36], [-3.34, 5.09, 35.81], [4.18, 7.48, 35.33], [-1.85, 3.82, 33.6], [5.69, 6.25, 33.17], [-3.36, 2.59, 31.43], [-1.86, 5.04, 30.94], [-1.86, 1.42, 29.33], [-3.42, 3.87, 28.79], [-1.87, 5.5, 26.98], [-1.86, 2.7, 26.83], [-4.86, 6.22, 37.8], [4.19, 3.3, 37.36], [2.7, 5.09, 35.81], [2.67, 2.14, 35.33], [4.19, 3.82, 33.6], [-3.37, 6.25, 33.17], [2.68, 2.59, 31.43], [4.19, 5.0, 30.98], [-3.46, 6.68, 29.13], [2.63, 3.73, 28.82], [4.31, 5.54, 27.3], [-3.44, 7.92, 26.42], [-0.33, 0.88, 37.8], [1.17, 3.3, 37.36], [-0.32, 5.09, 35.81], [-0.35, 2.14, 35.33], [1.17, 3.82, 33.6], [1.16, 0.91, 33.17], [-0.34, 2.59, 31.43], [1.15, 5.03, 31.0], [1.12, 1.35, 29.27], [-0.31, 3.86, 28.8], [1.58, 5.48, 26.95], [1.06, 2.68, 26.72]], "largest_force_eV_per_A": 0.044}, "notes_on_the_results": {"warnings": ["LaAlO₃'s bare levels, and so the dipole, are those of its partly filled plane, and may be far from a real surface's. So may the line-up, where the crystals hardly bond.", "The joined cell has rearranged, moving an atom of O in LaAlO₃ by 2.5 Å, and another search could end elsewhere.", "Alone, the slab of LaAlO₃ has rearranged, moving an atom of O by 2.4 Å, much as in the joined cell. Its bare levels are that slab's, and the work is measured against it."]}, "run_times": ["structure search with the learned potential PET-MAD and D3 (200 atoms): 620 s on 16 vCPUs (AMD EPYC).", "r²SCAN+rVV10 potentials and edges of a bulk crystal in our DFT code (5 atoms): 4 s on 16 vCPUs (AMD EPYC).", "HSE06 band edges of a bulk crystal in our DFT code (5 atoms): 5 s on 16 vCPUs (AMD EPYC).", "r²SCAN+rVV10 relaxation of a slab in our DFT code, 3 runs (60 to 200 atoms): 67 to 591 s each on 16 vCPUs (AMD EPYC).", "r²SCAN+rVV10 single point of a slab in our DFT code (200 atoms): 250 s on 60 vCPUs (AMD EPYC).", "r²SCAN+rVV10 single point of a slab in our DFT code, 2 runs (60 to 140 atoms): 48 to 142 s each on 16 vCPUs (AMD EPYC, Intel Xeon)."]}